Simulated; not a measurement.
{"reaction": "CH3CH2SH + SiH(NH2)3 → H2 + Si(NH2)3(SCH2CH3)", "site": "SiH(NH2)3 stands for a hydride on nitride. The surface is silicon nitride.", "what": "Exchange. It breaks H–S and Si–H, and makes H–H and Si–S.", "about": "In area-selective deposition, unwanted growth often starts at a few sites or flaws of the surface that should stay bare. This is one first reaction at such a site, of a precursor, a fragment of one, an inhibitor, a co-reactant or a by-product. The second reactant is a small molecule that stands for one site of a surface, and its other groups only cap the bonds that would go on into the solid. It's free in the gas, so it lacks the solid's stiffness, crowding and neighbouring sites, and a cap that bends round and binds can set a value or a trend. Each molecule is taken as a monomer, though some dimerise, as many of Al's do. The entropies and rates are those of two free molecules, so they don't give a chance of sticking to a surface. The reaction was listed by rule, so the same pair may react faster in another way, and its molecules may never have been made. A complex may be held by a cap, and needn't be the lowest. Formulas show which atoms were joined at the start, and no multiple bonds.", "method": {"program": "PySCF 2.15.1, in Gaussian basis sets with density fitting. Elements beyond Kr have scalar-relativistic core potentials, and lighter ones no relativity.", "search": "The learned potential OrbMol-v2 searched each molecule's shapes, conformers and spins. It sought the path from random guesses with the bonds half made, and by drawing the free molecules together, and followed each saddle down on both sides. Isomers of one complex are taken to interconvert freely.", "structures": "The lowest few forms of each molecule and the lowest path's saddles were relaxed in ωB97X-D3(BJ), in def2-TZVP with def2-SVP on C and H. So were that path's intermediates, and the reactants' complex and the deepest one where the potential binds them by over 34 kJ/mol, in one whole spin. That functional also gave the harmonic vibrations (by finite differences), the dipoles, the Mayer bond orders and the Hirshfeld charges, whose free atoms are spherical, spin-restricted Hartree–Fock ones.", "energies": "Single points on those structures in def2-TZVPD, with no counterpoise correction. ωB97M-V is the main method, and each molecule has the spin that is lowest in it. Open shells are unrestricted, and so is a singlet saddle, pair's complex or molecule with a partly filled d shell, where ωB97X-D3(BJ) finds that lower. Those states were tested for stability only in that functional, from which the others start. The d⁰ molecules of Cr, Ru and Os were tested too, unless a doubt says otherwise, but are taken as open shells only where all four functionals prefer that by 8 kJ/mol or more, since exact exchange favours it. Other singlet molecules are restricted and untested. r²SCAN has no exact exchange, and usually puts barriers too low. Spin–orbit coupling is left out, but for the levels of free O, OH and halogen atoms, which are from separate first-order PBE0 runs in our DFT code.", "CCSD(T)": "On restricted Hartree–Fock orbitals with a frozen core, in def2-TZVPP, plus MP2's change on going to def2-QZVPP. It isn't extrapolated to a complete basis. Transition metals' outer s and p shells, and the d shells of Ga to Br and In to I, are correlated in these valence bases with no counterpoise correction, which overbinds their saddles and complexes (by up to 26 kJ/mol, or 39%, in a few tests in MP2).", "thermal_terms": "Ideal gases at 1 bar, of rigid rotors with unscaled harmonic vibrations, each in one conformer. The entropy of modes under about 100 cm⁻¹ is damped by Grimme's formula. All the methods share these terms.", "rates": "Transition-state theory from the free reactants over each saddle, with Eckart's tunnelling. That is in series with their meeting, as hard spheres 5 Å across, and with the products' parting, by detailed balance with such a meeting (or for a single product, with its falling apart at kT/h). They're forward rates, in the limit of high pressure, with any complex in a steady state. An error of 10 kJ/mol changes one eightfold at 300 °C. The shared entropies' error can be tenfold too, and isn't in the spread."}, "known_errors": ["Against measurements on small molecules, ωB97M-V missed three of our five marks. Its reaction enthalpies are off by 7 kJ/mol on average (8%) in 27 cases with no transition metal, which passed, and by 20 (24%) in 14 with one, which missed. Its 16 rates of abstraction are off threefold on average, which passed. Its 12 other rates are off twentyfold, and their changes between like cases by 106%, which missed. The worst are its only two of transition metals: Ti(NMe2)4 with NH3 is ten million times too slow, for no known reason, and Fe(CO)4 with H2, which changes spin, 20,000 times too fast. Its 20 activation energies are off by 7 kJ/mol (42%), which missed. In that order CCSD(T), which lacks that Ti case, is off by 6%, 16%, elevenfold, eightfold and 21%. Four more cases have no calculated rate. Nearly all the rates are of silanes and germanes, and none is of Mo, W, Ru, Rh or Ir, nor of an exchange between centres, a silylation, an addition to an oxo or a transfer of O.", "In 47 random cases with a rate, most of them small, a separate search from other random starts gave one over ten times higher in 1 (2%), by 300,000 times, and over ten times lower in 2.", "DFT refines only the potential's lowest saddle for a stage, unless that fails. ", "No site's model was checked against a measurement on a surface. So a small difference between two sites may be chance."], "molecules": {"CH3CH2SH": {"spin": "singlet", "reacting_bonds": ["H–S 1.34 Å, order 0.97"], "dipole_D": 1.69, "symmetry_number": 1}, "SiH(NH2)3": {"spin": "singlet", "reacting_bonds": ["Si–H 1.49 Å, order 0.95"], "charges_e": ["Si +0.42"], "dipole_D": 1.11, "symmetry_number": 1}, "H2": {"spin": "singlet", "reacting_bonds": ["H–H 0.76 Å, order 1.00"], "dipole_D": 0.0, "symmetry_number": 2}, "Si(NH2)3(SCH2CH3)": {"spin": "singlet", "reacting_bonds": ["Si–S 2.13 Å, order 1.13"], "charges_e": ["Si +0.41"], "dipole_D": 1.91, "symmetry_number": 1}}, "reaction_enthalpy_at_298_K_kJ_mol": {"ωB97M-V": -55.0, "PW6B95-D3(BJ)": -57.0, "PBE0-D3(BJ)": -57.4, "r²SCAN-D4": -61.7, "CCSD(T)": -55.0, "range": "6.7 kJ/mol, 12% of their mean size", "signs": "agree"}, "of_which_zero_point_kJ_mol": -11.9, "reaction_entropy_at_298_K_J_mol_K": -60.0, "ωB97M-V_reaction_free_energy_at_1_bar_kJ_mol": {"100 °C": -32.2, "200 °C": -25.9, "300 °C": -20.0, "400 °C": -14.2}, "paths": [{"whole_spin": "singlet", "tries": 224, "path": "The lowest found. A lower one may exist.", "stages": [{"saddle_between": "the reactants' complex and the products' complex, by descents on the potential, whose saddle is like this one", "imaginary_mode_cm-1": "976i", "enthalpy_over_the_free_reactants_at_298_K_kJ_mol": {"ωB97M-V": 154.2, "PW6B95-D3(BJ)": 143.9, "PBE0-D3(BJ)": 132.6, "r²SCAN-D4": 126.5, "CCSD(T)": 157.7, "range": "31.2 kJ/mol, 22% of their mean size", "signs": "agree"}, "of_which_zero_point_kJ_mol": -0.4, "entropy_at_298_K_J_mol_K": -185.9, "parting": ["H–S 1.72 Å, order 0.33", "Si–H 1.73 Å, order 0.42"], "forming": ["H–H 0.95 Å, order 0.44", "Si–S 2.53 Å, order 0.59"], "other_bonds_between_the_two": ["H–Si 1.82 Å, order 0.19"], "charge_on_the_first_reactants_atoms_e": -0.11, "structure_Å": "C 0.00 0.00 0.00; H -0.10 -0.72 0.82; H -0.48 0.94 0.31; H -0.55 -0.40 -0.86; C 1.47 0.22 -0.35; H 1.56 0.95 -1.18; H 2.00 0.65 0.51; S 2.28 -1.32 -0.86; H 2.26 -0.80 -2.49; N 4.89 0.04 -3.89; H 4.82 1.02 -4.13; H 4.85 -0.52 -4.73; Si 4.06 -0.53 -2.47; H 2.54 -0.33 -3.27; N 4.39 0.76 -1.41; H 4.14 0.73 -0.44; H 5.14 1.39 -1.62; N 4.51 -2.16 -2.49; H 5.30 -2.46 -3.06; H 4.26 -2.82 -1.78"}]}], "rates": {"°C": [100, 200, 300, 400], "log10_rate_constant_cm3_per_molecule_and_s": {"ωB97M-V": [-37.5, -32.9, -29.9, -27.7], "PW6B95-D3(BJ)": [-36.0, -31.8, -29.0, -27.0], "PBE0-D3(BJ)": [-34.5, -30.5, -27.9, -26.1], "r²SCAN-D4": [-33.6, -29.9, -27.4, -25.6], "CCSD(T)": [-38.0, -33.3, -30.2, -28.0], "range": [4.4, 3.4, 2.8, 2.4]}, "ωB97M-V_log10_chance_per_collision": [-28.1, -23.5, -20.6, -18.5], "ωB97M-V_limited_at_300_°C_by": "a saddle", "ωB97M-V_tunnelling_factor_at_the_highest_saddle": [2.0, 1.5, 1.3, 1.2]}, "run_times": ["search over shapes, conformers and spins, with the learned potential OrbMol-v2, 4 runs (2 to 18 atoms): 12 to 56 s each on 4 vCPUs (AMD EPYC, Intel Xeon).", "ωB97X-D3(BJ) relaxations and vibrations, and single points in four functionals, in PySCF, 2 runs (2 to 9 atoms): 8 to 141 s each on 4 vCPUs (AMD EPYC).", "ωB97X-D3(BJ) relaxations and vibrations, and single points in four functionals, in PySCF, 2 runs (11 to 18 atoms): 147 to 874 s each on 8 vCPUs (AMD EPYC).", "search for a reaction's path, with the learned potential OrbMol-v2, 2 runs (20 atoms): 660 to 769 s each on 16 vCPUs (AMD EPYC).", "ωB97X-D3(BJ) saddle search and vibrations, and single points in four functionals, in PySCF (20 atoms): 1,033 s on 8 vCPUs (AMD EPYC).", "CCSD(T) in a triple-zeta basis, and MP2 in that and a quadruple-zeta one, in PySCF (20 atoms): 3,076 s on 32 vCPUs (AMD EPYC).", "CCSD(T) in a triple-zeta basis, and MP2 in that and a quadruple-zeta one, in PySCF, 2 runs (2 to 9 atoms): 4 to 85 s each on 4 vCPUs (AMD EPYC).", "CCSD(T) in a triple-zeta basis, and MP2 in that and a quadruple-zeta one, in PySCF (11 atoms): 273 s on 8 vCPUs (AMD EPYC).", "CCSD(T) in a triple-zeta basis, and MP2 in that and a quadruple-zeta one, in PySCF (18 atoms): 1,907 s on 16 vCPUs (AMD EPYC)."]}